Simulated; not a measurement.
{"formula": "AgPtF6", "space_group": "P-1", "property": "dielectric response", "method": {"name": "PBEsol+U (U = 5 eV on Ag) perturbation theory, at 0 K", "program": "dft", "known_error": "In our tests of PBEsol on magnetic insulators, nearly all with a U, the electronic permittivity was typically 17% above the measured one (17 crystals, whose mean errors ran from 5 to 40%), and the static one typically 15% off, mostly too high, and at worst by about 43% (19, many measured at room temperature), but no tested crystal had a moment on a 4d or 5d metal."}, "notes": ["The values leave out spin–orbit coupling.", "The remaining notes are on the crystal's structure and ground state.", "r²SCAN can choose the wrong magnetic order, or give one to a crystal that really has none."], "caution": "The crystal's structure or ground state is in some doubt; see the notes after the results.", "structure": {"cell": {"a": 4.96, "b": 5.045, "c": 5.473, "alpha": 90.74, "beta": 112.39, "gamma": 117.83}, "sites": [["Ag", "1a", 0, 0, 0], ["Pt", "1g", 0, 0.5, 0.5], ["F", "2i", 0.1617, 0.2667, 0.7294], ["F", "2i", 0.1811, 0.4384, 0.2622], ["F", "2i", 0.4224, 0.8709, 0.7257]], "relaxed_in": "r²SCAN", "starting_structure": "a guess, made by putting other elements into another crystal's structure, and relaxing or resizing it with learned potentials"}, "values": {"static_permittivity": null, "electronic_permittivity": null, "ionic_permittivity": null, "refractive_index": null, "principal_refractive_indices": null, "birefringence": null, "reflectance_below_the_gap": null, "electronic_polarisability_Å3_per_formula_unit": null, "static_permittivity_tensor": null, "electronic_permittivity_tensor": null, "born_charges_e": null, "infrared_active_frequencies_cm-1": null, "permittivity_that_each_adds": null, "other_optical_frequencies_cm-1": null, "highest_polar_longitudinal_frequency_cm-1": null}, "ground_state": {"method": "r²SCAN", "program": "dft", "energy_above_hull_meV_per_atom": 0, "magnetic_order": "antiferromagnetic", "kind_of_order_is_decided_in_this_method": false}, "notes_on_the_results": {"notes": ["No permittivity is given. In r²SCAN the gap is under 0.3 eV, so the crystal was relaxed again in PBEsol+U, with a U of 5 eV on Ag. These results are for that crystal, and the structure that is given is the one from which it began. The new cell is 8.1% larger. In PBEsol+U the crystal has no gap, so it screens a steady field completely.", "The remaining notes are on the crystal's structure and ground state.", "The crystal's relaxation began in space group R-3 with 8 atoms in the primitive cell, and didn't keep that symmetry.", "The magnetic order is undecided, since the states that were compared may fill their orbitals differently.", "Against the structure on which the magnetic orders were first compared, the lowest one's relaxation strains the crystal by up to 6.3% and shifts atoms by up to 0.13 Å.", "Without a U, the gap in r²SCAN of a compound with moments on an open d shell can be several times too narrow."]}, "run_times": {"this_property": ["PBEsol+U single point, 2 runs (16 atoms, 48 k-points, spin-polarised): 19 to 24 s each on 4 vCPUs (Intel Xeon).", "PBEsol+U single point (16 atoms, 400 k-points, spin-polarised): 35 s on 16 vCPUs (Intel Xeon).", "PBEsol+U search for the lowest filling of the orbitals (16 atoms, 12 k-points, spin-polarised, light settings): 9 s on 4 vCPUs (Intel Xeon).", "PBEsol+U relaxation, 3 runs (16 atoms, spin-polarised): from 18 s (168 k-points, 2 steps) to 91 s (192 k-points, 9 steps) on 16 vCPUs (Intel Xeon), summing to 2.4 min.", "PBEsol+U single point with band energies (16 atoms, 400 k-points, bands at 511 k-points, spin-polarised): 68 s on 16 vCPUs (Intel Xeon).", "Together these used 69 vCPU-minutes."]}}